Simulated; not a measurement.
{"formula": "CsCaHfF7", "space_group": "Cmcm", "property": "phonon spectrum", "method": {"name": "harmonic phonons by finite displacements in r²SCAN", "program": "Our DFT code for the forces and phonopy 4.13 for the interpolation, with our own scripts for the force constants and sums", "known_error": "In our tests of r²SCAN, 11 of 136 crystals with a measured structure had an imaginary mode, and in 7 crystals whose lowest mode was at 20i to 73i cm⁻¹, VASP's lay within 9 cm⁻¹ of it."}, "notes": ["The force constants are from frozen waves at 6 distinct wavevectors, on a superlattice that is at least 13 Å across.", "The LO–TO splitting is from Born charges and ε∞ found by perturbation theory in our DFT code with r²SCAN.", "The optical frequencies at Γ are without the shift of the longitudinal modes.", "The zone's boundary is listed only where a wave doubles the cell.", "The dispersion's lines are in the reciprocal axes of the conventional cell, and run from Γ up to the wave that doubles the primitive cell. A point with * is interpolated, which is least sure for the lowest branches, and can make a real mode imaginary. At ζ = 0 the longitudinal modes have their shift for that direction.", "A negative frequency is an imaginary one.", "Wavevectors q are in the reciprocal axes of the conventional cell. After ≡ comes the shortest equivalent one.", "The values leave out spin–orbit coupling.", "The remaining notes are on the crystal's structure and ground state.", "The gap of a halide in r²SCAN is typically 25 to 35% too narrow, by our tests."], "caution": "Some of these results are doubtful; see the notes after them.", "structure": {"cell": {"a": 6.869, "b": 11.378, "c": 8.607}, "sites": [["Cs", "4a", 0, 0, 0], ["Ca", "4c", 0, 0.3102, 0.25], ["Hf", "4c", 0, 0.692, 0.25], ["F", "4c", 0, 0.5121, 0.25], ["F", "8f", 0, 0.3016, 0.5155], ["F", "8g", 0.1752, 0.8429, 0.25], ["F", "8g", 0.2078, 0.1441, 0.25]], "relaxed_in": "r²SCAN", "starting_structure": "a guess, made by putting other elements into another crystal's structure, and relaxing or resizing it with learned potentials"}, "values": {"has_imaginary_modes": true, "most_imaginary_frequency_cm-1": -11, "most_imaginary_at": "q = (1, 0, 0) ≡ (0, 1, 0)", "highest_frequency_cm-1": 580, "optical_frequencies_at_gamma_cm-1": [27, 39, 49, 50, 50, 66, 66, 74, 82, 82, 92, 93, 102, 102, 106, 117, 120, 143, 144, 145, 155, 159, 164, 187, 206, 209, 215, 216, 218, 231, 242, 252, 255, 271, 302, 303, 305, 306, 316, 348, 348, 371, 374, 374, 374, 417, 418, 425, 426, 460, 462, 470, 471, 477, 520, 577, 577], "highest_longitudinal_frequency_at_gamma_cm-1": 578, "frequencies_at_zone_boundary_cm-1": {"q = (1, 0, 0) ≡ (0, 1, 0)": [-11, 17, 42, 51, 53, 59, 59, 69, 70, 73, 77, 84, 95, 98, 100, 102, 102, 103, 112, 123, 136, 141, 147, 155, 157, 162, 182, 196, 196, 205, 206, 211, 241, 242, 262, 265, 277, 283, 289, 292, 329, 347, 347, 347, 376, 376, 380, 409, 433, 434, 446, 456, 457, 463, 467, 476, 497, 507, 573, 580], "q = (1/2, 1/2, 0)": [15, 38, 45, 46, 46, 58, 62, 62, 70, 80, 88, 90, 92, 99, 100, 100, 102, 103, 111, 120, 135, 142, 159, 162, 180, 183, 194, 197, 213, 213, 215, 218, 226, 228, 242, 246, 285, 286, 300, 304, 312, 316, 350, 354, 371, 373, 402, 404, 430, 431, 454, 456, 463, 465, 465, 465, 484, 527, 577, 580], "q = (0, 0, 1/2)": [27, 27, 39, 39, 46, 46, 59, 59, 67, 67, 74, 74, 93, 93, 105, 105, 107, 107, 117, 117, 149, 149, 155, 155, 160, 160, 202, 202, 213, 213, 224, 224, 229, 229, 266, 266, 291, 291, 302, 302, 306, 306, 348, 348, 372, 372, 374, 374, 418, 418, 425, 425, 464, 464, 474, 474, 541, 541, 579, 579], "q = (1/2, 1/2, 1/2)": [32, 32, 51, 51, 61, 61, 64, 64, 77, 77, 97, 97, 97, 97, 100, 100, 107, 107, 113, 113, 143, 143, 164, 164, 176, 176, 206, 206, 211, 211, 220, 220, 234, 234, 239, 239, 264, 264, 306, 306, 312, 312, 352, 352, 370, 370, 400, 400, 430, 430, 446, 446, 460, 460, 472, 472, 524, 524, 578, 578], "q = (1, 0, 1/2) ≡ (0, 1, 1/2)": [33, 33, 57, 57, 62, 62, 64, 64, 68, 68, 95, 95, 98, 98, 102, 102, 103, 103, 113, 113, 140, 140, 152, 152, 162, 162, 188, 188, 214, 214, 224, 224, 225, 225, 257, 257, 274, 274, 285, 285, 339, 339, 347, 347, 376, 376, 392, 392, 433, 433, 448, 448, 458, 458, 472, 472, 521, 521, 575, 575]}, "dispersion_cm-1": {"(ζ, 0, 0)": {"ζ = 0": [0, 0, 0, 27, 39, 49, 50, 62, 66, 66, 75, 82, 82, 92, 93, 102, 102, 106, 117, 120, 143, 144, 150, 159, 164, 170, 187, 206, 209, 215, 216, 218, 231, 242, 252, 256, 271, 302, 303, 306, 316, 325, 348, 355, 371, 374, 374, 414, 417, 418, 426, 460, 462, 470, 471, 477, 498, 520, 577, 577], "ζ = 1/2*": [15, 29, 46, 49, 51, 54, 66, 69, 76, 81, 87, 90, 93, 94, 97, 99, 100, 103, 112, 118, 135, 140, 158, 161, 181, 182, 195, 196, 210, 216, 216, 219, 220, 237, 244, 248, 279, 291, 294, 295, 310, 319, 352, 361, 362, 378, 402, 402, 431, 439, 444, 459, 462, 464, 466, 466, 498, 514, 576, 580], "ζ = 1": [-11, 17, 42, 51, 53, 59, 59, 69, 70, 73, 77, 84, 95, 98, 100, 102, 102, 103, 112, 123, 136, 141, 147, 155, 157, 162, 182, 196, 196, 205, 206, 211, 241, 242, 262, 265, 277, 283, 289, 292, 329, 347, 347, 347, 376, 376, 380, 409, 433, 434, 446, 456, 457, 463, 467, 476, 497, 507, 573, 580]}, "(0, ζ, 0)": {"ζ = 0": [0, 0, 0, 27, 39, 49, 50, 50, 66, 66, 75, 82, 91, 92, 99, 102, 102, 106, 117, 120, 143, 144, 145, 155, 159, 170, 187, 206, 209, 215, 218, 220, 231, 242, 252, 255, 271, 302, 305, 306, 316, 346, 348, 348, 374, 374, 374, 376, 418, 425, 426, 459, 462, 470, 471, 477, 484, 536, 577, 578], "ζ = 1/2*": [17, 29, 31, 40, 47, 51, 58, 59, 61, 68, 79, 84, 87, 90, 101, 102, 103, 104, 117, 122, 140, 146, 146, 150, 156, 170, 183, 204, 206, 210, 211, 217, 229, 242, 256, 258, 274, 294, 298, 306, 317, 347, 348, 348, 375, 376, 376, 392, 429, 430, 430, 458, 463, 465, 469, 476, 490, 525, 575, 579], "ζ = 1": [-11, 17, 42, 51, 53, 59, 59, 69, 70, 73, 77, 84, 95, 98, 100, 102, 102, 103, 112, 123, 136, 141, 147, 155, 157, 162, 182, 196, 196, 205, 206, 211, 241, 242, 262, 265, 277, 283, 289, 292, 329, 347, 347, 347, 376, 376, 380, 409, 433, 434, 446, 456, 457, 463, 467, 476, 497, 507, 573, 580]}, "(0, 0, ζ)": {"ζ = 0": [0, 0, 0, 27, 39, 49, 50, 50, 66, 71, 75, 82, 82, 92, 93, 102, 102, 106, 117, 120, 143, 144, 145, 155, 159, 164, 187, 209, 212, 216, 218, 231, 242, 246, 255, 271, 277, 302, 303, 305, 306, 316, 348, 348, 371, 374, 374, 374, 417, 418, 425, 426, 460, 470, 471, 477, 520, 554, 577, 577], "ζ = 1/4*": [16, 21, 29, 45, 48, 48, 48, 53, 59, 71, 77, 80, 85, 98, 102, 104, 105, 106, 111, 115, 147, 147, 150, 155, 158, 164, 189, 210, 211, 213, 224, 230, 235, 237, 260, 270, 279, 302, 302, 305, 306, 308, 348, 348, 371, 373, 374, 374, 417, 418, 425, 426, 461, 468, 472, 475, 527, 551, 578, 578], "ζ = 1/2": [27, 27, 39, 39, 46, 46, 59, 59, 67, 67, 74, 74, 93, 93, 105, 105, 107, 107, 117, 117, 149, 149, 155, 155, 160, 160, 202, 202, 213, 213, 224, 224, 229, 229, 266, 266, 291, 291, 302, 302, 306, 306, 348, 348, 372, 372, 374, 374, 418, 418, 425, 425, 464, 464, 474, 474, 541, 541, 579, 579]}}, "density_of_states": {"bin_width_cm-1": 40, "percent_of_modes": [4, 13, 17, 6, 6, 11, 6, 7, 5, 6, 5, 9, 2, 2, 3], "percent_imaginary": "<0.1"}, "mean_frequency_cm-1": null, "zero_point_energy_meV_per_atom": null, "vibrational_entropy_J_per_K_mol_atoms": null, "isochoric_heat_capacity_J_per_K_mol_atoms": null}, "ground_state": {"method": "r²SCAN", "program": "our DFT code", "energy_above_hull_meV_per_atom": 0, "magnetic_order": "none"}, "notes_on_the_results": {"notes": ["There are imaginary modes at 1 of the 6 wavevectors that were calculated. The lowest calculated mode is 11i cm⁻¹ at the zone-boundary point q = (1, 0, 0) ≡ (0, 1, 0). It has 73% of its kinetic energy on Cs and 27% on F, and moves the atoms mostly along a. Cs moves furthest. So the crystal would probably distort at 0 K, unless zero-point motion prevents it. Heat can make such a structure stable, which harmonic phonons can't show.", "The sums over the modes don't count as values, since they need every mode to be real. With every imaginary mode taken as a real one of the same size, the sums over the zone give a mean frequency of 242 cm⁻¹, a zero-point energy of 45.0 meV per atom, and at 298 K an entropy of 29.6 and a heat capacity of 21.6 J/(K·mol of atoms). The lowest gap in the spectrum runs from 123 to 133 cm⁻¹."]}, "run_times": {"this_property": ["Our DFT code, r²SCAN single point, 23 runs (20 atoms, 32 k-points): 26 to 46 s each on 4 vCPUs (Intel Xeon), summing to 14 min.", "Our DFT code, r²SCAN single point, 67 runs (40 atoms, 16 k-points): 13 to 42 s each on 16 vCPUs (Intel Xeon), summing to 28 min.", "Our DFT code, r²SCAN DFPT permittivity and Born charges with their ground state (20 atoms, 36 k-points, further k-points of its own for the field's response): 22 s on 16 vCPUs (Intel Xeon).", "phonopy, phonon spectrum and thermal properties from given force constants (20 atoms): 3 s on 4 vCPUs (AMD EPYC).", "phonopy, phonon density of states from given force constants (20 atoms): 2 s on 4 vCPUs (AMD EPYC).", "phonopy, phonon dispersion from given force constants (20 atoms): 2 s on 4 vCPUs (AMD EPYC).", "Together these used 8.5 vCPU-hours."]}}